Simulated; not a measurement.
{"formula": "Sm2GaSbO7", "space_group": "Imma", "property": "refractive index and optical absorption", "method": {"name": "r²SCAN by independent particles, moved to HSE06's gap, without excitons, local fields, phonons or spin–orbit coupling", "program": "our DFT code", "known_error": "We have no test with 4f electrons held in the core, and in our tests on 54 other crystals with direct gaps over 1.2 eV, it missed the refractive index measured below the gap by 3% on average."}, "notes": ["If p, d or f levels of Sb form a band edge, spin–orbit coupling mixes them, which can brighten a weak or forbidden transition, though not one that parity forbids, and can shrink the spread between polarisations. The 4f electrons of Sm are held in the core, so every transition from or to them is missing, and the real crystal can absorb light below these onsets.", "The remaining notes are on the crystal's structure and ground state.", "Sm is calculated as trivalent, with its 4f electrons held in the core, so their moment and levels are left out. Its PAW file is pslibrary's, regenerated with an added f projector that was set by agreement with VASP.", "Sm's empty 4f level may really lie below the conduction band, and narrow the gap.", "The gap in r²SCAN is usually too narrow, unless a real 4f level lies inside it.", "The ground state's values with spin–orbit coupling are our DFT code's without it, plus the changes that VASP finds in r²SCAN, since our DFT code can't add it with our PAW files that hold 4f electrons in the core."], "values": {"refractive_index_at_long_wavelengths": 1.98, "electronic_permittivity": 3.9, "refractive_index_at_589_nm": 2.01, "refractive_index_at_589_nm_by_polarisation": {"along a": 2.03, "along b": 2.0, "along c": 2.01}, "birefringence_at_long_wavelengths": 0.027, "birefringence_at_589_nm": 0.029, "abbe_number": 40, "onset_of_direct_absorption_at_1_per_μm_eV": 4.47, "onset_above_band_gap_eV": 0.3, "onset_of_direct_absorption_at_10_per_μm_eV": 5.46, "direct_absorption_at_589_nm_per_μm": 0, "efficiency_of_an_ideal_solar_cell_0.5_μm_thick_by_direct_absorption_percent": 0.0}, "structure": {"cell": {"a": 7.248, "b": 7.368, "c": 10.318}, "sites": [["Sm", "4a", 0, 0, 0], ["Sm", "4c", 0.25, 0.25, 0.25], ["Ga", "4d", 0.25, 0.25, 0.75], ["Sb", "4b", 0, 0, 0.5], ["O", "4e", 0, 0.25, 0.1255], ["O", "4e", 0, 0.25, 0.422], ["O", "4e", 0, 0.25, 0.83], ["O", "16j", 0.2016, 0.0414, 0.6252]], "relaxed_in": "r²SCAN", "starting_structure": "a guess, made by putting other elements into another crystal's structure, and relaxing or resizing it with learned potentials"}, "ground_state": {"method": "r²SCAN", "program": "our DFT code", "energy_above_hull_meV_per_atom": 5, "magnetic_order_without_4f_moments": "none"}, "notes_on_the_results": {"notes": ["Every transition is moved up by 0.93 eV, which makes the least direct gap 4.17 eV, as in HSE06. That is also its band gap.", "The transition across r²SCAN's least direct gap, at Γ, is forbidden or nearly so: its Kane energy 2|p|²/m is under 0.01 eV. The first transition at that point whose mean Kane energy is 1 eV or more lies 0.13 eV higher.", "Some polarisation reaches 1 per μm at 4.31 eV, and at 4.88 eV all of them do, a spread of 0.57 eV. By axis, it is first reached at 4.88 eV along a, 4.31 eV along b and 4.66 eV along c.", "Up to 11 eV, the mean ε₂, smoothed by 0.1 eV, has a peak of 5.5 at 8.5 eV.", "The onsets share the error of HSE06's gap. In our tests on crystals other than halides to which it gave 4 to 6 eV, HSE06 missed 14 measured band gaps by 0.4 eV on average, nearly always too narrow, and 28 edges of absorption by as much, either way."]}, "run_times": {"this_property": ["Our DFT code, HSE06 single point with band energies (22 atoms, 3×3×3 k-mesh, bands at 6 k-points): 2.4 min on 16 vCPUs (Intel Xeon).", "Our DFT code, r²SCAN single point with independent-particle optics (22 atoms, 4×4×4 k-mesh, 174 bands, k·p interpolation between the k-points): 1.9 min on 4 vCPUs (Intel Xeon).", "Our DFT code, r²SCAN single point with independent-particle optics (22 atoms, 4×4×4 k-mesh, 1 k-point for the optics, 54 empty bands): 36 s on 4 vCPUs (Intel Xeon).", "Together these used 48 vCPU-minutes."]}}